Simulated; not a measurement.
{"series": "On α-AlF₃(01-12) at its fivefold site, one Al atom takes one PMe₃ after another", "what_changes": "their number", "about": "These values are gathered from the members' own records, and the series may have further members that aren't given here. A pair of members is compared in the methods that have both. The methods disagree on it if two put it in opposite orders, each by more than any stated margin, and it's otherwise too close to tell if one is within that margin. Signs are counted likewise. A percentage is null where the mean size is within the margin. Agreement between methods doesn't show that they're right.", "quantities": [{"quantity": "the energy of the whole removal from this site, in eV", "methods_and_checks": ["A model of a step in thermal atomic layer etching. Materials and reagents are varied systematically, so this pair needn't be a known or workable etch. Each value is the energy of its equation's right side less the left, so a large positive one is a very unfavourable step. What isn't in square brackets is a gas. Each gas is the one written molecule, though some would condense or form dimers, as those of Al and Ga do strongly. Plane-wave PAW DFT, with no zero-point terms. Learned potentials proposed the structures, r²SCAN+rVV10 converged them, and any other method is a single point on those. RPBE has no dispersion term, so can put a state that dispersion binds, as it does a large adsorbed molecule, far too high. This sort of step hasn't been checked against measurements on surfaces. With two or more ligands on the atom, one search alone can miss a far lower form. "], "members": [{"member": "1", "note": "[surface] + PMe₃ → [vacancy] + AlF₃(PMe₃). In r²SCAN+rVV10 the vacancy can heal by 0.7 eV.", "r²SCAN+rVV10": 4.02, "HSE06-D3(BJ)": 3.56, "rev-vdW-DF2": 3.25, "RPBE": 1.93, "ωB97M-V": 3.93}, {"member": "2", "note": "[surface] + 2 PMe₃ → [vacancy] + AlF₃(PMe₃)₂. In r²SCAN+rVV10 the vacancy can heal by 0.7 eV.", "r²SCAN+rVV10": 3.36, "HSE06-D3(BJ)": 2.93, "rev-vdW-DF2": 2.69, "RPBE": 1.63, "ωB97M-V": 3.35}], "agreement": {"margin": 0.03, "all methods but RPBE": {"on_each_member's_sign": {"agree": 2, "disagree": 0}, "on_each_pair's_order": {"agree": 1, "disagree": 0}}, "all methods": {"on_each_member's_sign": {"agree": 2, "disagree": 0}, "on_each_pair's_order": {"agree": 1, "disagree": 0}}, "HSE06-D3(BJ) against r²SCAN+rVV10": {"on_each_member's_sign": {"agree": 2, "disagree": 0}, "on_each_pair's_order": {"agree": 1, "disagree": 0}, "mean_difference": -0.445, "mean_absolute_difference_as_percent_of_the_mean_size": 12.1, "mean_absolute_difference_in_changes_between_members_as_percent_of_their_mean_size": 4.5}, "rev-vdW-DF2 against r²SCAN+rVV10": {"on_each_member's_sign": {"agree": 2, "disagree": 0}, "on_each_pair's_order": {"agree": 1, "disagree": 0}, "mean_difference": -0.72, "mean_absolute_difference_as_percent_of_the_mean_size": 19.5, "mean_absolute_difference_in_changes_between_members_as_percent_of_their_mean_size": 15.2}, "ωB97M-V against r²SCAN+rVV10": {"on_each_member's_sign": {"agree": 2, "disagree": 0}, "on_each_pair's_order": {"agree": 1, "disagree": 0}, "mean_difference": -0.05, "mean_absolute_difference_as_percent_of_the_mean_size": 1.4, "mean_absolute_difference_in_changes_between_members_as_percent_of_their_mean_size": 12.1}, "RPBE against r²SCAN+rVV10": {"on_each_member's_sign": {"agree": 2, "disagree": 0}, "on_each_pair's_order": {"agree": 1, "disagree": 0}, "mean_difference": -1.91, "mean_absolute_difference_as_percent_of_the_mean_size": 51.8, "mean_absolute_difference_in_changes_between_members_as_percent_of_their_mean_size": 54.5}}}, {"quantity": "the energy of the whole removal from the bulk crystal, in eV", "methods_and_checks": ["A model of a step in thermal atomic layer etching. Materials and reagents are varied systematically, so this pair needn't be a known or workable etch. Each value is the energy of its equation's right side less the left, so a large positive one is a very unfavourable step. What isn't in square brackets is a gas. Each gas is the one written molecule, though some would condense or form dimers, as those of Al and Ga do strongly. Plane-wave PAW DFT, with no zero-point terms. Learned potentials proposed the structures, r²SCAN+rVV10 converged them, and any other method is a single point on those. RPBE has no dispersion term, so can put a state that dispersion binds, as it does a large adsorbed molecule, far too high. This sort of step hasn't been checked against measurements on surfaces. With two or more ligands on the atom, one search alone can miss a far lower form. "], "members": [{"member": "1", "note": "[Al's share of the crystal] + PMe₃ → AlF₃(PMe₃).", "r²SCAN+rVV10": 1.75, "HSE06-D3(BJ)": 1.47, "rev-vdW-DF2": 1.33, "RPBE": 0.5, "ωB97M-V": 1.72}, {"member": "2", "note": "[Al's share of the crystal] + 2 PMe₃ → AlF₃(PMe₃)₂.", "r²SCAN+rVV10": 1.1, "HSE06-D3(BJ)": 0.84, "rev-vdW-DF2": 0.77, "RPBE": 0.21, "ωB97M-V": 1.14}], "agreement": {"margin": 0.03, "all methods but RPBE": {"on_each_member's_sign": {"agree": 2, "disagree": 0}, "on_each_pair's_order": {"agree": 1, "disagree": 0}}, "all methods": {"on_each_member's_sign": {"agree": 2, "disagree": 0}, "on_each_pair's_order": {"agree": 1, "disagree": 0}}, "HSE06-D3(BJ) against r²SCAN+rVV10": {"on_each_member's_sign": {"agree": 2, "disagree": 0}, "on_each_pair's_order": {"agree": 1, "disagree": 0}, "mean_difference": -0.27, "mean_absolute_difference_as_percent_of_the_mean_size": 18.9, "mean_absolute_difference_in_changes_between_members_as_percent_of_their_mean_size": 3.1}, "rev-vdW-DF2 against r²SCAN+rVV10": {"on_each_member's_sign": {"agree": 2, "disagree": 0}, "on_each_pair's_order": {"agree": 1, "disagree": 0}, "mean_difference": -0.375, "mean_absolute_difference_as_percent_of_the_mean_size": 26.3, "mean_absolute_difference_in_changes_between_members_as_percent_of_their_mean_size": 13.8}, "ωB97M-V against r²SCAN+rVV10": {"on_each_member's_sign": {"agree": 2, "disagree": 0}, "on_each_pair's_order": {"agree": 1, "disagree": 0}, "mean_difference": 0.005, "mean_absolute_difference_as_percent_of_the_mean_size": 2.5, "mean_absolute_difference_in_changes_between_members_as_percent_of_their_mean_size": 10.8}, "RPBE against r²SCAN+rVV10": {"on_each_member's_sign": {"agree": 2, "disagree": 0}, "on_each_pair's_order": {"agree": 1, "disagree": 0}, "mean_difference": -1.07, "mean_absolute_difference_as_percent_of_the_mean_size": 75.1, "mean_absolute_difference_in_changes_between_members_as_percent_of_their_mean_size": 55.4}}}]}